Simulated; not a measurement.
{"series": "Adsorption of NHx on bare NiO(100)", "what_changes": "the number of H", "about": "These values are gathered from the members' own records, and the series may have further members that aren't given here. A pair of members is compared in the methods that have both. The methods disagree on it if two put it in opposite orders, each by more than any stated margin, and it's otherwise too close to tell if one is within that margin. Signs are counted likewise. A percentage is null where the mean size is within the margin. Agreement between methods doesn't show that they're right.", "quantities": [{"quantity": "adsorption energy, in eV", "methods_and_checks": ["Plane-wave PAW DFT, with one adsorbate in a periodic slab's cell. A learned potential proposed the poses, r²SCAN+rVV10 relaxed the best, and the other functionals took its lowest structure, which they relaxed again on metals and left as it was elsewhere, so another form may be lower in them. Each value is for the lowest structure found in which the adsorbate stays whole, counted from the clean slab and the free adsorbate, and is negative for binding. A member that reacted in every start, or in effect in its lowest structure, is missing. Reactions weren't searched for and no barrier was calculated, so a member with no remark on a lower product may be only metastable too. Members can also differ in their cell, as each one's coverage shows, and unlike surfaces in their slab's thickness and in how fully they're ended."], "members": [{"member": "N", "note": "0.7 per nm²; N bonded to the surface's Ni at 1.87 Å, with 3 Ni–O bonds of the slab opened; its class is unchecked against measurements", "r²SCAN+rVV10": -2.48, "rev-vdW-DF2": -3.85, "RPBE-D3": -3.2, "HSE06-D3": -2.04}, {"member": "NH2", "note": "0.7 per nm²; N bonded to the surface's Ni at 1.85 Å; its class is unchecked against measurements", "r²SCAN+rVV10": -1.42, "rev-vdW-DF2": -1.84, "RPBE-D3": -1.63, "HSE06-D3": -0.95}, {"member": "NH3", "note": "0.7 per nm²; N bonded to the surface's Ni at 2.05 Å; its class is unchecked against measurements", "r²SCAN+rVV10": -1.04, "rev-vdW-DF2": -0.99, "RPBE-D3": -0.91, "HSE06-D3": -0.9}], "agreement": {"margin": 0.05, "all methods": {"on_each_member's_sign": {"agree": 3, "disagree": 0}, "on_each_pair's_order": {"agree": 2, "disagree": 0, "too_close_to_tell": 1}}, "rev-vdW-DF2 against r²SCAN+rVV10": {"on_each_member's_sign": {"agree": 3, "disagree": 0}, "on_each_pair's_order": {"agree": 3, "disagree": 0}, "mean_difference": -0.58, "mean_absolute_difference_as_percent_of_the_mean_size": 37.2, "mean_absolute_difference_in_changes_between_members_as_percent_of_their_mean_size": 98.6}, "RPBE-D3 against r²SCAN+rVV10": {"on_each_member's_sign": {"agree": 3, "disagree": 0}, "on_each_pair's_order": {"agree": 3, "disagree": 0}, "mean_difference": -0.267, "mean_absolute_difference_as_percent_of_the_mean_size": 21.5, "mean_absolute_difference_in_changes_between_members_as_percent_of_their_mean_size": 59.0}, "HSE06-D3 against r²SCAN+rVV10": {"on_each_member's_sign": {"agree": 3, "disagree": 0}, "on_each_pair's_order": {"agree": 2, "disagree": 0, "too_close_to_tell": 1}, "mean_difference": 0.35, "mean_absolute_difference_as_percent_of_the_mean_size": 21.3, "mean_absolute_difference_in_changes_between_members_as_percent_of_their_mean_size": 22.9}}}]}